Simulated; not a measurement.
{"formula": "CsMnN2", "space_group": "Cmce", "property": "magnetic ground state among collinear orders", "method": {"name": "r²SCAN", "program": "dft", "known_error": "On metals of V to Ni other than oxides and halides in our tests, it told rightly whether a magnet has a net moment or is an antiferromagnet in 82 of 96, made strong magnets' net moments 14% too large on average, and gave moments to 13 of 22 that have no magnetic order. Its competing phases and elements may have used any of our builds. Put on one zero, their energies agreed within 0.13 meV per atom in nine of ten, but about one magnetic run in fifty ended in another state."}, "notes": ["The moments are spins alone, and a site's is that within a sphere whose radius is about 0.4 of its atom's shortest bond.", "A label such as N1 counts that element's sites, in the structure's order.", "Plain r²SCAN's moments in the antiferromagnetic metals that we tested were about right where the measured ones are large, but 1 to 2 μB too high where those are about 2 μB or less. Plain r²SCAN also gives moments, small or large, to many metals that have no magnetic order."], "caution": "Some of these results are doubtful; see the notes after them.", "values": {"magnetic_order": "antiferromagnetic", "kind_of_order_is_decided_in_this_method": true, "net_moment_μB_per_formula_unit": 0.0, "site_moments_μB": {"Mn": [1.1, -1.1], "N1": [0.14, -0.14]}, "list_of_orders": [{"order": "spins opposed in all of the Mn–Mn pairs at 2.43 Å, none at 3.40 Å and none at 6.66 Å", "energy_meV_per_magnetic_atom": -216}, {"order": "the ground state's order (spins opposed in all of the Mn–Mn pairs at 2.43 Å, none at 3.40 Å and all at 6.66 Å)", "energy_meV_per_magnetic_atom": -216}, {"order": "spins opposed in all of the Mn–Mn pairs at 2.43 Å, half at 3.40 Å and half at 6.66 Å (0.8 μB on Mn)", "energy_meV_per_magnetic_atom": -173}, {"order": "spins opposed in all of the Mn–Mn pairs at 2.43 Å, all at 3.40 Å and all at 6.66 Å (0.4 μB on Mn)", "energy_meV_per_magnetic_atom": -160}, {"order": "parallel spins (1.6 μB on Mn)", "energy_meV_per_magnetic_atom": 0}]}, "structure": {"cell": {"a": 5.787, "b": 13.011, "c": 8.056}, "sites": [["Cs", "8f", 0, 0.1638, 0.062], ["Mn", "8f", 0, 0.0363, 0.639], ["N", "8e", 0.25, 0.4343, 0.25], ["N", "8f", 0, 0.0913, 0.436]], "relaxed_in": "r²SCAN", "starting_structure": "a guess, made by putting other elements into another crystal's structure, and relaxing or resizing it with learned potentials"}, "ground_state": {"method": "r²SCAN", "program": "dft", "energy_above_hull_meV_per_atom": 38}, "notes_on_the_results": {"notes": ["By their coarse meshes of k-points, the list's energies can be several meV off.", "Spins are opposed in all of the Mn–Mn pairs at 2.43 Å and in none at 3.40 Å. The spins form alternating (112) layers, 1.4 to 1.8 Å apart. The pairs that N bridges at over 140° are Mn–N–Mn at 3.40 Å (155°), all parallel.", "This is the lowest state found from 25 collinear starts. The list's distances and energies, per Mn, are from rougher runs with fewer k-points, on one structure close to the final one. With the two compared states relaxed and with the full k-points, this state lies 128 meV per Mn below parallel spins. The order that is lowest in the list ends 0.3 meV per Mn above this one. The list leaves out further states, from +0.1 up.", "Without a U, r²SCAN may turn an insulating nitride with moments into a metal: in our tests HSE06 opened a gap of over 0.3 eV in 12 of 40 such metals."]}}